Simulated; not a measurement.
{"material": "F-43m ZnS(110) on Pnnm FeAs₂(010)", "family": "junctions of semiconductors and insulators", "design": {"substrate": "FeAs2", "film": "ZnS", "fit": 1}, "method": "One abrupt interface between two stoichiometric slabs in vacuum, at 0 K, with the film strained to the substrate. Indices are on the axes of each space group's standard setting. Each crystal was relaxed beforehand in r²SCAN+rVV10 in VASP. The learned potential PET-MAD ranked its faces and endings, and with D3 chose the arrangement, and but for magnetic metals and some other magnets set the film's thinning and inner displacements and each slab's far face, which DFT holds as they are. r²SCAN+rVV10 in our DFT code (PAW, 480 eV, dipole correction) relaxed up to 6 Å on each side of the interface, and the same atoms of each slab alone, for up to three pairs of endings. The values are those of the pair with the highest work of separation less the cost of its two cuts, which is the potential's less what the bare slabs gain in DFT. Band edges are those of the unstrained bulk crystals in HSE06, plus any spin–orbit shift from r²SCAN in VASP, lined up by the atoms' potentials in each slab's middle, and followed to the interface along any field there.", "check_against_measurements": {"summary": "The valence offsets were compared with published measurements on 103 pairs, whatever face was measured, and the conduction offsets on 40, many of them derived from measured gaps. They were 0.91 and 0.93 eV off (root mean square). Half of the valence offsets were within 0.38 eV, but 19 missed by over 1 eV, and the worst by 3.9 eV. Sorted afterwards, those with a face that is said to be made neutral by a partly filled plane, or with a warning of a field, did no better than predicting no change, and those with a gap of over 6 eV were about 1.2 eV off. The work and the dipole are unchecked. About a fifth of the library was added after this comparison: most of its magnets, ordered alloys and semimetals, every crystal of over 24 atoms, and those with Pr, Nd or a noble gas.", "properties": {"valence offset": {"bar": "missed, with a mean error in a change of 0.92 eV, against a bar of 0.35 and 1.76 for predicting no change", "least_change_taken_as_resolved": "0.95 eV"}, "conduction offset": {"bar": "missed, with a mean error in a change of 0.70 eV, against a bar of 0.35 and 1.42 for predicting no change", "least_change_taken_as_resolved": "0.95 eV"}}}, "known_limit": "Our DFT code often warns that a k-mesh, which is shifted off Γ, lacks the crystal's symmetry. For 107 bulk crystals with that warning, the HSE06 gaps were within 0.1 eV of VASP's. Its effect on the slabs is untested.", "warnings": ["FeAs₂ is taken to have no magnetic order, and so has no spin here, whether or not r²SCAN would give it a moment.", "Nothing tests how far the two crystals would react in time, or whether this interface could be grown. Other faces, endings or oxygen contents can give very different values."], "substrate": {"formula": "FeAs2", "space_group": "Pnnm", "lattice_lengths_A": [5.241, 5.952, 2.864], "face": "(010)", "cells_in_the_ending": 1, "outer_planes_before_relaxing": "As, Fe at 0.8 Å, As at 1.6 Å, As at 3.0 Å", "on_the_relaxed_bare_face": "each element's outermost atom lies at a depth of 0.0 Å for As and 1.0 Å for Fe", "hse06_gap_eV": 1.32, "r2scan_rvv10_gap_without_spin_orbit_coupling_eV": 0.52, "spin_orbit_coupling_included": true, "bare_ionisation_energy_eV": 5.92, "bare_electron_affinity_eV": 4.6}, "film": {"formula": "ZnS", "space_group": "F-43m", "lattice_lengths_A": [5.37, 5.37, 5.37], "face": "(110)", "cells_in_the_ending": 1, "outer_planes_before_relaxing": "ZnS, ZnS at 1.9 Å", "on_the_relaxed_bare_face": "each element's outermost atom lies at a depth of 0.0 Å for S and 0.6 Å for Zn", "note": "The lattice lengths are the unstrained crystal's, and the bare levels the strained film's.", "hse06_gap_eV": 3.4, "r2scan_rvv10_gap_without_spin_orbit_coupling_eV": 2.7, "spin_orbit_coupling_included": true, "bare_ionisation_energy_eV": 6.77, "bare_electron_affinity_eV": 3.37}, "fit": "3 cells of ZnS(110) on 4 of FeAs₂(010), with [001] along [100], in 60.0 Å² and 156 atoms; the film is strained by +0.5% and −2.4% in the plane and +1.1% along its normal", "values": {"valence_offset_eV": -0.64, "conduction_offset_eV": 1.44, "work_of_separation_J_per_m2": 1.13, "shortest_distance_across_A": 2.44, "interface_dipole_eV": 0.21, "alignment": "straddling (type I), with the lower conduction edge in FeAs₂ and the higher valence edge in FeAs₂"}, "standard_errors": {}, "definitions": {"valence_offset_eV": "The film's valence edge less the substrate's.", "conduction_offset_eV": "The film's conduction edge less the substrate's.", "work_of_separation_J_per_m2": "The energy to part the interface into two relaxed slabs, with the film still strained.", "shortest_distance_across_A": "The shortest distance between an atom of the substrate and one of the film.", "interface_dipole_eV": "How far joining raises the film's levels against the substrate's, from where a common vacuum level puts them."}, "search": ["the learned potential PET-MAD, with D3's dispersion, relaxed 32 placings, and has a work of separation of 1.24 J/m² for this one", "FeAs₂ ends, before relaxing and in one cell of its face, in As, Fe at 0.8 Å, As at 1.6 Å, As at 3.0 Å", "ZnS ends, before relaxing and in one cell of its face, in ZnS, ZnS at 1.9 Å"], "other_endings": [], "bonding": "shortest distance across 2.44 Å (Zn–As, the film's atom first); contacts within 1.17 times their covalent radii and 0.7 Å of both atoms' shortest: Zn–As 6.7 per nm² at 2.44–2.71 Å, S–Fe 5.0 per nm² at 2.46–2.65 Å", "structure": {"cell_A": [[0.0, 5.241, 0.0], [-11.454, 0.0, 0.0], [0.0, 0.0, 56.0]], "symbols": "As Fe As As Fe As As Fe As As Fe As As Fe As As Fe As As Fe As As Fe As As Fe As As Fe As As Fe As As Fe As As Fe As As Fe As As Fe As As Fe As As Fe As As Fe As As Fe As As Fe As As Fe As As Fe As As Fe As As Fe As As Fe As As Fe As As Fe As As Fe As As Fe As As Fe As As Fe As As Fe As Zn S Zn S Zn S Zn S Zn S Zn S Zn S Zn S Zn S Zn S Zn S Zn S Zn S Zn S Zn S Zn S Zn S Zn S Zn S Zn S Zn S Zn S Zn S Zn S Zn S Zn S Zn S Zn S Zn S Zn S", "substrate_atoms": 96, "positions_from_the_learned_potential_A": [[-8.59, 4.29, 7.25], [-7.16, 2.69, 8.2], [-8.59, 0.96, 8.89], [-7.16, 3.56, 10.28], [-8.59, 0.0, 11.06], [-7.16, 1.67, 11.88], [-8.59, 4.31, 13.2], [-7.16, 2.62, 14.02], [-8.59, 0.94, 14.84], [-7.16, 3.56, 16.18], [-8.59, 0.0, 17.0], [-7.16, 1.69, 17.81], [-8.59, 4.31, 19.15], [-7.16, 2.62, 19.97], [-8.59, 0.94, 20.79], [-7.16, 3.56, 22.13], [-8.59, 0.0, 22.95], [-7.16, 1.69, 23.77], [-8.59, 4.28, 25.05], [-7.15, 2.62, 25.87], [-8.59, 0.94, 26.63], [-7.18, 3.58, 27.97], [-8.6, 0.06, 28.69], [-7.27, 1.75, 29.58], [-5.72, 4.29, 7.25], [-4.3, 2.69, 8.2], [-5.72, 0.96, 8.89], [-4.29, 3.56, 10.28], [-5.72, 0.0, 11.06], [-4.29, 1.67, 11.88], [-5.73, 4.31, 13.2], [-4.3, 2.62, 14.02], [-5.73, 0.94, 14.84], [-4.3, 3.56, 16.18], [-5.73, 0.0, 17.0], [-4.3, 1.69, 17.81], [-5.73, 4.31, 19.15], [-4.3, 2.62, 19.97], [-5.73, 0.94, 20.79], [-4.3, 3.56, 22.13], [-5.73, 0.0, 22.95], [-4.3, 1.69, 23.77], [-5.72, 4.31, 25.1], [-4.29, 2.63, 25.93], [-5.72, 0.94, 26.73], [-4.32, 3.58, 28.1], [-5.85, 0.05, 28.9], [-4.39, 1.7, 29.66], [-2.86, 4.29, 7.25], [-1.43, 2.69, 8.2], [-2.86, 0.96, 8.89], [-1.43, 3.56, 10.28], [-2.86, 0.0, 11.06], [-1.43, 1.67, 11.88], [-2.86, 4.31, 13.2], [-1.43, 2.62, 14.02], [-2.86, 0.94, 14.84], [-1.43, 3.56, 16.18], [-2.86, 0.0, 17.0], [-1.43, 1.69, 17.81], [-2.86, 4.31, 19.15], [-1.43, 2.62, 19.97], [-2.86, 0.94, 20.79], [-1.43, 3.56, 22.13], [-2.86, 0.0, 22.95], [-1.43, 1.69, 23.77], [-2.87, 4.31, 25.13], [-1.44, 2.63, 25.93], [-2.86, 0.94, 26.78], [-1.41, 3.58, 28.09], [-2.86, 0.06, 28.98], [-1.34, 1.71, 29.66], [-11.45, 4.29, 7.25], [-10.02, 2.69, 8.2], [-11.45, 0.96, 8.89], [-10.02, 3.56, 10.28], [-11.45, 0.0, 11.06], [-10.02, 1.67, 11.88], [0.0, 4.31, 13.2], [-10.02, 2.62, 14.02], [0.0, 0.94, 14.84], [-10.02, 3.56, 16.18], [0.0, 0.0, 17.0], [-10.02, 1.69, 17.81], [0.0, 4.31, 19.15], [-10.02, 2.62, 19.97], [0.0, 0.94, 20.79], [-10.02, 3.56, 22.13], [0.0, 0.0, 22.95], [-10.02, 1.69, 23.77], [-0.01, 4.31, 25.1], [-10.03, 2.62, 25.87], [-0.0, 0.94, 26.73], [-10.01, 3.58, 27.97], [-11.33, 0.04, 28.89], [-9.93, 1.75, 29.58], [-6.67, 0.92, 48.19], [-8.58, 1.96, 48.75], [-4.76, 3.15, 46.78], [-6.67, 4.48, 46.68], [-6.67, 0.55, 44.76], [-4.76, 1.88, 44.81], [-8.58, 3.16, 42.86], [-6.67, 4.48, 42.86], [-6.67, 0.54, 40.94], [-8.58, 1.86, 40.94], [-4.76, 3.16, 39.02], [-6.67, 4.48, 39.02], [-6.67, 0.54, 37.1], [-4.76, 1.86, 37.1], [-4.78, 3.21, 35.25], [-6.69, 4.5, 35.14], [-6.66, 0.55, 33.16], [-4.75, 1.83, 33.41], [-4.68, 3.16, 31.58], [-6.53, 4.51, 31.2], [-10.49, 0.92, 48.19], [-0.94, 1.96, 48.75], [-8.58, 3.15, 46.78], [-10.49, 4.48, 46.68], [-10.48, 0.55, 44.76], [-8.58, 1.88, 44.81], [-0.94, 3.16, 42.86], [-10.49, 4.48, 42.86], [-10.49, 0.54, 40.94], [-0.94, 1.86, 40.94], [-8.58, 3.16, 39.02], [-10.49, 4.48, 39.02], [-10.49, 0.54, 37.1], [-8.58, 1.86, 37.1], [-8.58, 3.15, 35.18], [-10.46, 4.5, 35.14], [-10.5, 0.54, 33.16], [-8.58, 1.86, 33.23], [-8.57, 3.22, 31.36], [-10.63, 4.5, 31.21], [-2.85, 0.92, 48.19], [-4.76, 1.96, 48.75], [-0.94, 3.15, 46.78], [-2.85, 4.48, 46.68], [-2.85, 0.55, 44.76], [-0.94, 1.88, 44.81], [-4.76, 3.16, 42.86], [-2.85, 4.48, 42.86], [-2.85, 0.54, 40.94], [-4.76, 1.86, 40.94], [-0.94, 3.16, 39.02], [-2.85, 4.48, 39.02], [-2.85, 0.54, 37.1], [-0.94, 1.86, 37.1], [-0.92, 3.21, 35.24], [-2.85, 4.49, 35.18], [-2.85, 0.54, 33.23], [-0.95, 1.83, 33.41], [-1.02, 3.16, 31.58], [-2.85, 4.52, 31.27]], "relaxed_positions_A": [[-8.59, 4.29, 7.25], [-7.16, 2.69, 8.2], [-8.59, 0.96, 8.89], [-7.16, 3.56, 10.28], [-8.59, 0.0, 11.06], [-7.16, 1.67, 11.88], [-8.59, 4.31, 13.2], [-7.16, 2.62, 14.02], [-8.59, 0.94, 14.84], [-7.16, 3.56, 16.18], [-8.59, 0.0, 17.0], [-7.16, 1.69, 17.81], [-8.59, 4.31, 19.15], [-7.16, 2.62, 19.97], [-8.59, 0.94, 20.79], [-7.16, 3.56, 22.13], [-8.59, 0.0, 22.95], [-7.16, 1.69, 23.77], [-8.59, 4.28, 25.07], [-7.15, 2.62, 25.9], [-8.59, 0.93, 26.66], [-7.17, 3.55, 28.03], [-8.59, 0.04, 28.71], [-7.25, 1.71, 29.66], [-5.72, 4.29, 7.25], [-4.3, 2.69, 8.2], [-5.72, 0.96, 8.89], [-4.29, 3.56, 10.28], [-5.72, 0.0, 11.06], [-4.29, 1.67, 11.88], [-5.73, 4.31, 13.2], [-4.3, 2.62, 14.02], [-5.73, 0.94, 14.84], [-4.3, 3.56, 16.18], [-5.73, 0.0, 17.0], [-4.3, 1.69, 17.81], [-5.73, 4.31, 19.15], [-4.3, 2.62, 19.97], [-5.73, 0.94, 20.79], [-4.3, 3.56, 22.13], [-5.73, 0.0, 22.95], [-4.3, 1.69, 23.77], [-5.72, 4.3, 25.11], [-4.29, 2.63, 25.94], [-5.72, 0.94, 26.74], [-4.31, 3.58, 28.12], [-5.82, 0.05, 28.88], [-4.37, 1.7, 29.7], [-2.86, 4.29, 7.25], [-1.43, 2.69, 8.2], [-2.86, 0.96, 8.89], [-1.43, 3.56, 10.28], [-2.86, 0.0, 11.06], [-1.43, 1.67, 11.88], [-2.86, 4.31, 13.2], [-1.43, 2.62, 14.02], [-2.86, 0.94, 14.84], [-1.43, 3.56, 16.18], [-2.86, 0.0, 17.0], [-1.43, 1.69, 17.81], [-2.86, 4.31, 19.15], [-1.43, 2.62, 19.97], [-2.86, 0.94, 20.79], [-1.43, 3.56, 22.13], [-2.86, 0.0, 22.95], [-1.43, 1.69, 23.77], [-2.86, 4.31, 25.13], [-1.44, 2.63, 25.94], [-2.86, 0.94, 26.79], [-1.41, 3.57, 28.12], [-2.86, 0.06, 28.98], [-1.35, 1.7, 29.7], [-11.45, 4.29, 7.25], [-10.02, 2.69, 8.2], [-11.45, 0.96, 8.89], [-10.02, 3.56, 10.28], [-11.45, 0.0, 11.06], [-10.02, 1.67, 11.88], [0.0, 4.31, 13.2], [-10.02, 2.62, 14.02], [0.0, 0.94, 14.84], [-10.02, 3.56, 16.18], [0.0, 0.0, 17.0], [-10.02, 1.69, 17.81], [0.0, 4.31, 19.15], [-10.02, 2.62, 19.97], [0.0, 0.94, 20.79], [-10.02, 3.56, 22.13], [0.0, 0.0, 22.95], [-10.02, 1.69, 23.77], [-0.01, 4.3, 25.11], [-10.04, 2.62, 25.9], [-0.01, 0.94, 26.74], [-10.01, 3.55, 28.03], [-11.37, 0.04, 28.87], [-9.94, 1.71, 29.66], [-6.67, 0.94, 48.27], [-8.58, 1.97, 48.84], [-4.76, 3.17, 46.87], [-6.67, 4.49, 46.76], [-6.67, 0.57, 44.84], [-4.76, 1.89, 44.89], [-8.58, 3.17, 42.95], [-6.67, 4.49, 42.95], [-6.67, 0.55, 41.03], [-8.58, 1.87, 41.03], [-4.76, 3.17, 39.11], [-6.67, 4.49, 39.11], [-6.67, 0.55, 37.19], [-4.76, 1.87, 37.19], [-4.77, 3.22, 35.32], [-6.69, 4.52, 35.23], [-6.65, 0.55, 33.25], [-4.75, 1.85, 33.47], [-4.68, 3.18, 31.63], [-6.55, 4.52, 31.29], [-10.49, 0.94, 48.27], [-0.94, 1.97, 48.84], [-8.58, 3.17, 46.87], [-10.49, 4.49, 46.76], [-10.48, 0.57, 44.84], [-8.58, 1.89, 44.89], [-0.94, 3.17, 42.95], [-10.49, 4.49, 42.95], [-10.49, 0.55, 41.03], [-0.94, 1.87, 41.03], [-8.58, 3.17, 39.11], [-10.49, 4.49, 39.11], [-10.49, 0.55, 37.19], [-8.58, 1.87, 37.19], [-8.58, 3.17, 35.27], [-10.47, 4.52, 35.23], [-10.5, 0.55, 33.24], [-8.58, 1.87, 33.34], [-8.57, 3.21, 31.46], [-10.6, 4.52, 31.29], [-2.85, 0.94, 48.27], [-4.76, 1.97, 48.84], [-0.94, 3.17, 46.87], [-2.85, 4.49, 46.76], [-2.85, 0.57, 44.84], [-0.94, 1.89, 44.89], [-4.76, 3.17, 42.95], [-2.85, 4.49, 42.95], [-2.85, 0.55, 41.03], [-4.76, 1.87, 41.03], [-0.94, 3.17, 39.11], [-2.85, 4.49, 39.11], [-2.85, 0.55, 37.19], [-0.94, 1.87, 37.19], [-0.93, 3.22, 35.32], [-2.85, 4.5, 35.25], [-2.85, 0.55, 33.3], [-0.95, 1.85, 33.46], [-1.02, 3.18, 31.62], [-2.85, 4.55, 31.32]], "largest_force_eV_per_A": 0.055}, "run_times": ["structure search with the learned potential PET-MAD and D3 (156 atoms): 177 s on 16 vCPUs (AMD EPYC).", "r²SCAN+rVV10 potentials and edges of a bulk crystal in our DFT code, 2 runs (2 to 6 atoms): 4 to 11 s each on 16 vCPUs (AMD EPYC).", "HSE06 band edges of a bulk crystal in our DFT code, 2 runs (2 to 6 atoms): 8 to 9 s each on 16 vCPUs (AMD EPYC, Intel Xeon).", "r²SCAN+rVV10 relaxation of a slab in our DFT code, 3 runs (60 to 156 atoms): 56 to 1,315 s each on 16 vCPUs (AMD EPYC, Intel Xeon).", "r²SCAN+rVV10 single point of a slab in our DFT code, 3 runs (60 to 156 atoms): 19 to 464 s each on 16 vCPUs (AMD EPYC, Intel Xeon)."]}